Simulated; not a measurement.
{"formula": "La6Ge3Se14", "space_group": "P3", "property": "Bader charges", "method": {"name": "r²SCAN+rVV10, with Bader's analysis of the density", "program": "our DFT code", "known_error": "In our tests on over 100 crystals, our DFT code's and VASP's mean charges of an element differed by 0.01 e in the median, and by about 0.3 e at most, in perchlorates, where our DFT code's match a calculation with all the electrons."}, "notes": ["Sites are numbered by element in the order of the structure's list, and are given only where an element's atoms differ by 0.05 e or more.", "A Bader charge is not an oxidation state: in a salt it's usually smaller, and in an alloy it also counts how the atoms share the space.", "Our own script averages the atoms' charges, and gives any maximum of the density on a bond between two like atoms of a non-metal or metalloid to those atoms.", "The remaining notes are on the crystal's structure and ground state.", "The gap in r²SCAN+rVV10 is typically 20 to 30% too narrow, by our tests."], "structure": {"cell": {"a": 10.781, "c": 6.103}, "sites": [["La", "3d", 0.0237, 0.4615, 0], ["La", "3d", 0.308, 0.2038, 0.5063], ["Ge", "1a", 0, 0, 0.0924], ["Ge", "1b", "1/3", "2/3", 0.5847], ["Ge", "1c", "2/3", "1/3", 0.2423], ["Se", "1a", 0, 0, 0.7119], ["Se", "1b", "1/3", "2/3", 0.2049], ["Se", "3d", 0.0835, 0.2312, 0.2436], ["Se", "3d", 0.1857, 0.75, 0.7382], ["Se", "3d", 0.4103, 0.2423, 0.9922], ["Se", "3d", 0.5056, 0.0796, 0.4815]], "relaxed_in": "r²SCAN+rVV10", "starting_structure": "a guess, made by putting other elements into another crystal's structure, and relaxing or resizing it with learned potentials"}, "values": {"mean_charges_e": {"La": 1.86, "Ge": 0.91, "Se": -0.99}, "charges_of_unlike_sites_e": {"Ge1": 1.04, "Ge2": 1.04, "Ge3": 0.64, "Se1": -0.92, "Se2": -0.91, "Se3": -0.89, "Se4": -0.89, "Se5": -1.13, "Se6": -1.11}, "mean_basin_volumes_Å3": {"La": 21.7, "Ge": 15.7, "Se": 31.2}}, "ground_state": {"method": "r²SCAN+rVV10", "program": "our DFT code", "energy_above_hull_meV_per_atom": 0, "magnetic_order": "none"}, "run_times": {"this_property": ["Our DFT code, r²SCAN+rVV10 single point with Bader charges (23 atoms, 72 k-points): 25 s on 16 vCPUs (AMD EPYC)."]}}